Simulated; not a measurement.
{"series": "The (0001) films of WC (WC type) with both faces ending in W, with N on the upper face", "what_changes": "the thickness", "about": "These values are gathered from the members' own records, and the series may have further members that aren't given here. A pair of members is compared in the methods that have both. The methods disagree on it if two put it in opposite orders, each by more than any stated margin, and it's otherwise too close to tell if one is within that margin. Signs are counted likewise. A percentage is null where the mean size is within the margin. Agreement between methods doesn't show that they're right.", "quantities": [{"quantity": "the ballistic conductance per area along [11-20], in 1/(fΩ m²)", "methods_and_checks": ["Plane-wave DFT in VASP, for perfect, free-standing cuts through the crystal, relaxed in r²SCAN, and scaled to each other method's lattice. The cover has one atom in every 2 repeats of the bare film, or 6.8 per nm². It's perfectly ordered, so it changes the bands but scatters nothing. Its atoms lie 2.9 Å apart, in rows that are 5.1 Å apart and run at 60° to [11-20] and 30° to [1-100]. PBEsol+SOC has spin–orbit coupling. Sizes are nominal. The ballistic conductance counts the open channels at 300 K, and isn't a resistivity. It hasn't been checked against measurements."], "members": [{"member": "0.71 nm, of W6C4N", "r²SCAN": 0.635, "PBEsol": 0.673, "RPBE": 0.635, "PBEsol+SOC": 0.648}, {"member": "1.28 nm, of W10C8N", "r²SCAN": 0.448, "PBEsol": 0.495, "RPBE": 0.465, "PBEsol+SOC": 0.466}], "agreement": {"margin": 0.008, "all methods": {"on_each_member's_sign": {"agree": 2, "disagree": 0}, "on_each_pair's_order": {"agree": 1, "disagree": 0}}, "PBEsol against r²SCAN": {"on_each_member's_sign": {"agree": 2, "disagree": 0}, "on_each_pair's_order": {"agree": 1, "disagree": 0}, "mean_difference": 0.0425, "mean_absolute_difference_as_percent_of_the_mean_size": 7.8, "mean_absolute_difference_in_changes_between_members_as_percent_of_their_mean_size": 4.8}, "RPBE against r²SCAN": {"on_each_member's_sign": {"agree": 2, "disagree": 0}, "on_each_pair's_order": {"agree": 1, "disagree": 0}, "mean_difference": 0.0085, "mean_absolute_difference_as_percent_of_the_mean_size": 1.6, "mean_absolute_difference_in_changes_between_members_as_percent_of_their_mean_size": 9.1}, "PBEsol+SOC against r²SCAN": {"on_each_member's_sign": {"agree": 2, "disagree": 0}, "on_each_pair's_order": {"agree": 1, "disagree": 0}, "mean_difference": 0.0155, "mean_absolute_difference_as_percent_of_the_mean_size": 2.9, "mean_absolute_difference_in_changes_between_members_as_percent_of_their_mean_size": 2.7}}}, {"quantity": "the ballistic conductance per area along [1-100], in 1/(fΩ m²)", "methods_and_checks": ["Plane-wave DFT in VASP, for perfect, free-standing cuts through the crystal, relaxed in r²SCAN, and scaled to each other method's lattice. The cover has one atom in every 2 repeats of the bare film, or 6.8 per nm². It's perfectly ordered, so it changes the bands but scatters nothing. Its atoms lie 2.9 Å apart, in rows that are 5.1 Å apart and run at 60° to [11-20] and 30° to [1-100]. PBEsol+SOC has spin–orbit coupling. Sizes are nominal. The ballistic conductance counts the open channels at 300 K, and isn't a resistivity. It hasn't been checked against measurements."], "members": [{"member": "0.71 nm, of W6C4N", "r²SCAN": 0.643, "PBEsol": 0.687, "RPBE": 0.648, "PBEsol+SOC": 0.645}, {"member": "1.28 nm, of W10C8N", "r²SCAN": 0.446, "PBEsol": 0.498, "RPBE": 0.461, "PBEsol+SOC": 0.467}], "agreement": {"margin": 0.008, "all methods": {"on_each_member's_sign": {"agree": 2, "disagree": 0}, "on_each_pair's_order": {"agree": 1, "disagree": 0}}, "PBEsol against r²SCAN": {"on_each_member's_sign": {"agree": 2, "disagree": 0}, "on_each_pair's_order": {"agree": 1, "disagree": 0}, "mean_difference": 0.048, "mean_absolute_difference_as_percent_of_the_mean_size": 8.8, "mean_absolute_difference_in_changes_between_members_as_percent_of_their_mean_size": 4.1}, "RPBE against r²SCAN": {"on_each_member's_sign": {"agree": 2, "disagree": 0}, "on_each_pair's_order": {"agree": 1, "disagree": 0}, "mean_difference": 0.01, "mean_absolute_difference_as_percent_of_the_mean_size": 1.8, "mean_absolute_difference_in_changes_between_members_as_percent_of_their_mean_size": 5.1}, "PBEsol+SOC against r²SCAN": {"on_each_member's_sign": {"agree": 2, "disagree": 0}, "on_each_pair's_order": {"agree": 1, "disagree": 0}, "mean_difference": 0.0115, "mean_absolute_difference_as_percent_of_the_mean_size": 2.1, "mean_absolute_difference_in_changes_between_members_as_percent_of_their_mean_size": 9.6}}}, {"quantity": "the adsorption energy over half a molecule, in eV", "methods_and_checks": ["Plane-wave DFT in VASP, for perfect, free-standing cuts through the crystal, relaxed in r²SCAN, and scaled to each other method's lattice. The cover has one atom in every 2 repeats of the bare film, or 6.8 per nm². It's perfectly ordered, so it changes the bands but scatters nothing. Its atoms lie 2.9 Å apart, in rows that are 5.1 Å apart and run at 60° to [11-20] and 30° to [1-100]. PBEsol+SOC has spin–orbit coupling. Sizes are nominal. The ballistic conductance counts the open channels at 300 K, and isn't a resistivity. It hasn't been checked against measurements."], "members": [{"member": "0.71 nm, of W6C4N", "r²SCAN": -1.94, "PBEsol": -2.07, "RPBE": -1.51}, {"member": "1.28 nm, of W10C8N", "r²SCAN": -1.86, "PBEsol": -1.98, "RPBE": -1.43}], "agreement": {"margin": 0.03, "all methods": {"on_each_member's_sign": {"agree": 2, "disagree": 0}, "on_each_pair's_order": {"agree": 1, "disagree": 0}}, "PBEsol against r²SCAN": {"on_each_member's_sign": {"agree": 2, "disagree": 0}, "on_each_pair's_order": {"agree": 1, "disagree": 0}, "mean_difference": -0.125, "mean_absolute_difference_as_percent_of_the_mean_size": 6.6, "mean_absolute_difference_in_changes_between_members_as_percent_of_their_mean_size": 12.5}, "RPBE against r²SCAN": {"on_each_member's_sign": {"agree": 2, "disagree": 0}, "on_each_pair's_order": {"agree": 1, "disagree": 0}, "mean_difference": 0.43, "mean_absolute_difference_as_percent_of_the_mean_size": 22.6, "mean_absolute_difference_in_changes_between_members_as_percent_of_their_mean_size": 0.0}}}]}